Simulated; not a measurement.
{"formula": "Ca5Sn2As", "space_group": "I4/mcm", "property": "magnetic ground state among collinear orders", "method": {"name": "r²SCAN", "program": "dft", "known_error": "On insulators without a U in our tests, it told rightly whether a magnet has a net moment or is an antiferromagnet in 124 of 135, missed measured ordered moments by 0.4 μB on average, and gave an order to 9 of 22 that really have none. Its competing phases and elements may have used any of our builds. Put on one zero, their energies agreed within 0.13 meV per atom in nine of ten, but about one magnetic run in fifty ended in another state."}, "notes": ["The moments are spins alone, and a site's is that within a sphere whose radius is about 0.4 of its atom's shortest bond.", "A label such as Ca2 counts that element's sites, in the structure's order.", "The values leave out spin–orbit coupling."], "caution": "Some of these results are doubtful; see the notes after them.", "structure": {"cell": {"a": 8.028, "c": 14.777}, "sites": [["Ca", "4c", 0, 0, 0], ["Ca", "16l", 0.1701, 0.6701, 0.1486], ["Sn", "8h", 0.3731, 0.8731, 0], ["As", "4a", 0, 0, 0.25]], "relaxed_in": "r²SCAN", "starting_structure": "a guess, made by putting other elements into a known structure and scaling its cell"}, "values": {"magnetic_order": "antiferromagnetic", "kind_of_order_is_decided_in_this_method": true, "net_moment_μB_per_formula_unit": 0.0, "site_moments_μB": {"Ca2": [0.05, -0.05], "As": [0.03, -0.03]}, "list_of_orders": [{"order": "the ground state's order (spins opposed in none of the Ca2–Ca2 pairs at 3.51 Å and all at 4.40 Å)", "energy_meV_per_magnetic_atom": -6.6}, {"order": "spins opposed in half of the Ca2–Ca2 pairs at 3.51 Å and half at 4.40 Å", "energy_meV_per_magnetic_atom": -5.2}, {"order": "spins opposed in all of the Ca2–Ca2 pairs at 3.51 Å and all at 4.40 Å", "energy_meV_per_magnetic_atom": -4.8}, {"order": "parallel spins", "energy_meV_per_magnetic_atom": 0}]}, "ground_state": {"method": "r²SCAN", "program": "dft", "energy_above_hull_meV_per_atom": 88}, "notes_on_the_results": {"notes": ["By their coarse meshes of k-points, the list's energies can be several meV off.", "Spins are parallel out to 4.21 Å, and opposed in all of the Ca2–Ca2 pairs at 4.39 Å and in none of the As–As pairs at 5.68 Å. Each spin is spread over several atoms or lies between them. The spin density's absolute value adds up to 0.90 μB per formula unit, and the moments within atomic spheres, without their signs, to 0.23. The state that counts as parallel spins has a net moment of 0.94 μB per formula unit.", "This is the lowest state found from 14 collinear starts. The list's distances and energies, per magnetic atom, are from rougher runs with fewer k-points, on the structure relaxed from parallel spins. With the two compared states relaxed and with the full k-points, this state lies 7.1 meV per magnetic atom below parallel spins. The list leaves out the starts that lost their opposed spins, or that were compared only on other k-points. In the list, the state at 0 is a metal. The atoms that count as magnetic here are 4/5 of the Ca and all of the As.", "In r²SCAN, a gap as narrow as this crystal's is often half the real one, or less."]}}